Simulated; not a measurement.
{"title": "Ordered monolayers of R–NH₂ (R = octadecyl) on bare Ag(111)", "method": "Plane-wave PAW DFT in VASP 6.6.1, at 0 K with no vibrations. rev-vdW-DF2 relaxed the structures, and r²SCAN+rVV10, optB88-vdW and BEEF-vdW are single points on those. The three vdW-DFs use VASP's recommended PAW datasets at 500 eV, and r²SCAN+rVV10 harder ones at 600 eV. The single points have real-space projectors, a dipole correction and on a metal a finer mesh of k-points than the relaxations. Smearing is Gaussian, of 0.15 eV on a metal and otherwise 0.03, and energies are extrapolated to none. At each density, rigid molecules with extended chains were packed from random starts, the learned potential PET-MAD-S with D3 relaxed and varied the best of those, and DFT relaxed the lowest few. The free molecule is the lowest of up to four conformers, with its chain extended.", "known_errors": "This kind of calculation missed our marks against measured monolayers, each of which was compared at its measured density, or else at the one with the lowest energy per molecule. For 33 layers the change of work function was off by 0.5 to 0.6 eV (69 to 87%, by the functional), mostly too negative, which is about as poor as guessing one value. Only 8 of those were measured from a clean face, and there rev-vdW-DF2 was off by 0.4 eV (56%). The tilts of 22 were off by 23° (109%), mostly too large. The thicknesses of 13 were off by 18%, and the densities of 18 by 19%, both mostly too small. The energies are unchecked. A second, harder search of 55 random layers found a packing over 0.1 eV lower for 3 of them, by up to 0.3 eV (16%). It moved their changes of work function, which depend strongly on the packing, by about 0.14 eV (12%) on average, and by up to 1.6 eV. Finer k-points moved 16 layers' energies by at most 0.02 eV (0.3% on average). The layer is a perfect crystal with at most three molecules in its cell, on a flat face. So small a cell can space the heads unevenly, which overstates a layer's crowding. A real layer has disordered chains, domains and pinholes, and may rebuild the face, as thiolates do on Cu, Ag and Au by binding adatoms. The search started from the stated form of the head, with acidic protons free to move, so another form may be lower. No barrier to forming the layer, or to its falling apart, was calculated. The energies leave out the entropy that a gas loses on binding, and any solvent, so they don't by themselves say which density forms. ", "face": {"name": "bare Ag(111)", "made": "The slab was cut from the bulk crystal, with 4 atomic layers. The lowest 2 are held at the bulk's places. It keeps the lattice constants of r²SCAN+rVV10, and was relaxed again in each layer's own cell."}, "molecule": {"formula": "C₁₈H₃₉N", "smiles": "NCCCCCCCCCCCCCCCCCC", "R": "octadecyl"}, "equation": "R–NH₂ → RNH₂*", "notation": "* marks what is on the face, and a negative energy is downhill from the clean face and the gas. A tilt is from the face's normal, and the thickness runs from the clean face's highest atom to each molecule's highest, both other than H, and is averaged over the cell's molecules. The change of work function is that of the vacuum level over the face, against that under the slab.", "layers": [{"molecules_per_nm²": 5.56, "area_per_molecule_Å²": 18.0, "molecules_in_the_cell": 2, "k_points": "6×9", "energy_of_the_equation_per_molecule_eV": {"rev-vdW-DF2": -1.97, "r²SCAN+rVV10": -2.08, "optB88-vdW": -2.65, "BEEF-vdW": -1.3}, "energy_per_area_in_rev-vdW-DF2_eV_per_nm²": -11.0, "change_of_work_function_eV": {"rev-vdW-DF2": -1.88, "r²SCAN+rVV10": -1.87, "optB88-vdW": -1.84, "BEEF-vdW": -1.77}, "work_function_of_the_clean_slab_eV": {"rev-vdW-DF2": 4.77, "r²SCAN+rVV10": 4.53, "optB88-vdW": 4.77, "BEEF-vdW": 4.65}, "tilt_of_each_tail_degrees": [20, 21], "thickness_Å": 24.1, "gauche_bonds_within_the_cell's_tails": 0, "each_molecule's_bonds_to_the_face_Å": ["N–Ag 2.46", "none"], "packings_relaxed_with_the_potential": 80, "DFT's_other_packings_above_it_eV_per_molecule": [0.0, 0.03], "notes_on_the_results": {"doubts": ["Not every molecule has a bond to the face, going by distances."]}}, {"molecules_per_nm²": 4.63, "area_per_molecule_Å²": 21.6, "molecules_in_the_cell": 1, "k_points": "10×10", "energy_of_the_equation_per_molecule_eV": {"rev-vdW-DF2": -1.88, "r²SCAN+rVV10": -2.0, "optB88-vdW": -2.54, "BEEF-vdW": -1.29}, "energy_per_area_in_rev-vdW-DF2_eV_per_nm²": -8.7, "change_of_work_function_eV": {"rev-vdW-DF2": -2.45, "r²SCAN+rVV10": -2.46, "optB88-vdW": -2.45, "BEEF-vdW": -2.34}, "work_function_of_the_clean_slab_eV": {"rev-vdW-DF2": 4.77, "r²SCAN+rVV10": 4.53, "optB88-vdW": 4.78, "BEEF-vdW": 4.64}, "tilt_of_each_tail_degrees": [37], "thickness_Å": 20.8, "gauche_bonds_within_the_cell's_tails": 0, "each_molecule's_bonds_to_the_face_Å": ["N–Ag 2.51"], "packings_relaxed_with_the_potential": 59, "DFT's_other_packings_above_it_eV_per_molecule": [0.0, 0.03]}, {"molecules_per_nm²": 3.97, "area_per_molecule_Å²": 25.2, "molecules_in_the_cell": 2, "k_points": "4×9", "energy_of_the_equation_per_molecule_eV": {"rev-vdW-DF2": -1.91, "r²SCAN+rVV10": -2.05, "optB88-vdW": -2.58, "BEEF-vdW": -1.24}, "energy_per_area_in_rev-vdW-DF2_eV_per_nm²": -7.6, "change_of_work_function_eV": {"rev-vdW-DF2": -1.56, "r²SCAN+rVV10": -1.56, "optB88-vdW": -1.55, "BEEF-vdW": -1.48}, "work_function_of_the_clean_slab_eV": {"rev-vdW-DF2": 4.8, "r²SCAN+rVV10": 4.55, "optB88-vdW": 4.8, "BEEF-vdW": 4.67}, "tilt_of_each_tail_degrees": [49, 48], "thickness_Å": 17.8, "gauche_bonds_within_the_cell's_tails": 0, "each_molecule's_bonds_to_the_face_Å": ["none", "N–Ag 2.40"], "packings_relaxed_with_the_potential": 80, "DFT's_other_packings_above_it_eV_per_molecule": [0.04, 0.07], "notes_on_the_results": {"doubts": ["Not every molecule has a bond to the face, going by distances."]}}], "between_the_densities": {"molecules_per_nm²_with_the_lowest_energy_per_molecule": {"rev-vdW-DF2": 5.56, "r²SCAN+rVV10": 5.56, "optB88-vdW": 5.56, "BEEF-vdW": 5.56}, "one_density_is_within_0.05_eV_of_the_lowest_in_every_method": true, "energy_of_each_added_molecule_eV": {"from 3.97 to 4.63 per nm²": {"rev-vdW-DF2": -1.7, "r²SCAN+rVV10": -1.7, "optB88-vdW": -2.3, "BEEF-vdW": -1.6}, "from 4.63 to 5.56 per nm²": {"rev-vdW-DF2": -2.5, "r²SCAN+rVV10": -2.5, "optB88-vdW": -3.2, "BEEF-vdW": -1.4}}, "note": "An added molecule's energy is a small difference between two layers, which magnifies their errors several times."}, "structure_of_one_layer": {"molecules_per_nm²": 4.63, "cell_Å": [[-4.324, 2.496, 0.0], [0.0, -4.993, 0.0], [0.0, 0.0, 54.0]], "atoms_Å": ["Ag -1.44 -0.83 1.00 held", "Ag 0.00 -1.66 3.35 held", "Ag -2.86 -0.00 5.73", "Ag -1.40 -0.82 8.16", "Ag -2.88 1.66 1.00 held", "Ag -1.44 0.83 3.35 held", "Ag -0.00 0.00 5.73", "Ag -2.86 1.67 8.05", "Ag 0.00 -3.33 1.00 held", "Ag -2.88 -1.66 3.35 held", "Ag -1.43 -2.47 5.73", "Ag 0.02 -3.32 8.07", "N -1.73 -0.64 10.65", "C -2.01 -1.88 11.37", "C -2.60 -1.72 12.76", "C -2.94 -3.06 13.43", "C -3.59 -2.91 14.80", "C -3.93 -4.24 15.47", "C -4.61 -4.09 16.83", "C -4.96 -5.41 17.49", "C -5.65 -5.26 18.84", "C -5.99 -6.59 19.51", "C -6.69 -6.44 20.86", "C -7.03 -7.77 21.52", "C -7.73 -7.62 22.87", "C -8.08 -8.95 23.52", "C -8.78 -8.80 24.87", "C -9.11 -10.14 25.54", "C -9.79 -10.00 26.90", "C -10.08 -11.34 27.57", "C -10.74 -11.20 28.94", "H -2.56 -0.04 10.57", "H -0.98 -0.09 11.08", "H -1.07 -2.47 11.41", "H -2.70 -2.47 10.73", "H -1.91 -1.15 13.41", "H -3.52 -1.11 12.69", "H -2.02 -3.66 13.52", "H -3.61 -3.63 12.76", "H -4.52 -2.31 14.70", "H -2.92 -2.33 15.46", "H -3.00 -4.84 15.58", "H -4.58 -4.83 14.80", "H -5.53 -3.48 16.71", "H -3.95 -3.50 17.50", "H -4.03 -6.02 17.62", "H -5.61 -6.00 16.81", "H -5.00 -4.67 19.52", "H -6.57 -4.66 18.72", "H -6.64 -7.18 18.83", "H -5.07 -7.19 19.63", "H -6.04 -5.85 21.54", "H -7.61 -5.84 20.73", "H -7.67 -8.36 20.84", "H -6.10 -8.36 21.65", "H -8.66 -7.02 22.74", "H -7.09 -7.03 23.55", "H -7.15 -9.55 23.65", "H -8.72 -9.54 22.84", "H -9.71 -8.22 24.74", "H -8.14 -8.20 25.55", "H -9.75 -10.74 24.87", "H -8.17 -10.72 25.66", "H -10.73 -9.43 26.79", "H -9.15 -9.39 27.57", "H -10.73 -11.95 26.91", "H -9.14 -11.91 27.67", "H -11.70 -10.67 28.87", "H -10.09 -10.63 29.63", "H -10.93 -12.18 29.40"]}, "run_times": ["rev-vdW-DF2 relaxation of a molecule in VASP, with the learned potential PET-MAD-S choosing the steps, 2 runs (58 atoms): 467 to 495 s each on 32 vCPUs (AMD EPYC).", "single points of a molecule in VASP, in rev-vdW-DF2, optB88-vdW, BEEF-vdW (58 atoms): 461 s on 32 vCPUs (AMD EPYC).", "single points of a molecule in VASP, in r²SCAN+rVV10 (58 atoms): 605 s on 32 vCPUs (AMD EPYC).", "search over packings with the learned potential PET-MAD-S and D3, 2 runs (136 to 144 atoms): 531 to 707 s each on 32 vCPUs (Intel Xeon).", "rev-vdW-DF2 relaxation in VASP, with the learned potential PET-MAD-S choosing the steps, 9 runs (70 to 144 atoms): 1,608 to 9,510 s each on 32 vCPUs (AMD EPYC, Intel Xeon).", "rev-vdW-DF2 relaxation in VASP, with the learned potential PET-MAD-S choosing the steps, 7 runs (12 to 28 atoms): 390 to 1,997 s each on 16 vCPUs (AMD EPYC).", "single points in VASP, in rev-vdW-DF2, optB88-vdW, BEEF-vdW, 4 runs (70 to 144 atoms): 2,014 to 4,831 s each on 32 vCPUs (AMD EPYC, Intel Xeon).", "single points in VASP, in r²SCAN+rVV10, 6 runs (12 to 144 atoms): 1,249 to 10,730 s each on 32 vCPUs (AMD EPYC, Intel Xeon).", "single points in VASP, in rev-vdW-DF2, with spin, 3 runs (70 to 144 atoms): 862 to 1,475 s each on 32 vCPUs (AMD EPYC, Intel Xeon).", "single points in VASP, in rev-vdW-DF2, optB88-vdW, BEEF-vdW, 4 runs (12 to 28 atoms): 1,048 to 2,653 s each on 16 vCPUs (AMD EPYC).", "search over packings with the learned potential PET-MAD-S and D3 (70 atoms): 235 s on 16 vCPUs (Intel Xeon)."]}